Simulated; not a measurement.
{"property": "nucleation of a metal on a surface: a small cluster", "metal": "Sb", "atoms": 2, "substrate": "bare C54-TiSi₂(001)", "series": ["Sb clusters on bare C54-TiSi₂(001), by the number of atoms", "Clusters of 2 atoms on bare C54-TiSi₂(001), by the metal", "Clusters of 2 Sb atoms, by the substrate"], "slab": "The slab was cut from the bulk crystal, with 4 atomic layers. The lowest 2 are held at the bulk's places. Its cell has 96 atoms. This four-layer slab takes a slight (2×1) distortion, which is calculated and not a measured one. This clean face is only metastable. ", "method": "Plane-wave PAW DFT, with a dipole correction, a 3×3 k-mesh and 0.15 eV of Gaussian smearing, from which the energies are extrapolated to none. r²SCAN+rVV10 (cutoff 450 eV) chose the structures. RPBE (420 eV) and PBEsol (420 eV) relaxed those again wherever they give a value, with no wider search. All are on r²SCAN+rVV10's lattice. In the DFT code each final energy had a search for lower electronic states with collinear spins, which doesn't try every magnetic order. There is no spin–orbit, zero-point or thermal term, and no vibrations were calculated. The free atom is in each method's lowest state, which needn't be the real atom's.", "search": "The learned potentials PET-MAD-S v1.6.0 and PET-OMat-S v1.0.0 (with D3) and a third one relaxed 430 random, grown and altered starts, and any that split or came within 4.3 Å of its periodic image was dropped. r²SCAN+rVV10 at 450 eV on a 2×2 k-mesh shifted off Γ began to relax 8 of their low structures, and went on with 4, of which 1 had the full settings. A potential also chose some of the relaxations' steps, but every structure here ends on DFT's own forces (at most 0.06 eV/Å, or 0.08 in the other relaxed methods).", "definitions": "On the learned potentials most of this metal's clusters break bonds of this surface, so flat and heaped ones aren't compared. The energies are of the lowest structure that was met by relaxing clusters onto the surface, and include any reaction, so the binding against free atoms is only a lower bound. A positive binding is a gain.", "known_errors": "This method missed our own marks against measurements. In r²SCAN+rVV10, dimers' binding on metals had a median error of 47% (0.09 eV; always guessing the measured median gives 34%), too strong in 6 of 14, with the right sign in 10 of 11 changes over 0.1 eV. Lone atoms' binding, nearly all on metals, had a median error of 26% (0.53 eV; always guessing the measured median gives 15%), too strong in 21 of 26, with the right sign in 48 of 62 changes over 0.1 eV. Whether the flat cluster of six is the lower gave the observed wetting in 50 of 59 pairs, and wrongly said 'wets' in 9 and 'does not wet' in 0, while guessing that metals alone are wetted gets 50. No nitride, silica or passivated face was among these. A search of twice the effort from another seed, on 5 random pairs of this sort, ended over 0.1 eV lower for 3 of 10 structures and as much higher for 1 (by at most 0.6 eV, or 4% of that one's binding against free atoms).", "doubts": ["Some of these results are doubtful; see the notes after them."], "energies_eV": {"binding per atom, against lone adatoms": {"r²SCAN+rVV10": -0.5, "RPBE": -0.39, "PBEsol": -0.41}, "binding per atom, against free atoms": {"r²SCAN+rVV10": 3.68, "RPBE": 3.02, "PBEsol": 3.95}}, "agreement_on_the_sign": {"binding per atom, against lone adatoms": "all 3 methods agree"}, "structures_in_r²SCAN+rVV10": {"surface_cell_ang": [[12.55, 0.0], [-1.76, 12.49]], "lowest": {"shape": "a line", "raised_atoms": 0, "distances_between_neighbours_ang": [3.3], "each_atom's_nearest_in_the_slab_ang": ["Si 2.61, Ti 2.73, Si 2.84", "Si 2.57, Si 2.59"], "heights_over_the_clean_slab's_highest_atom_but_H_ang": [2.2, 1.95], "largest_move_of_a_slab_atom_but_H_ang": 0.38, "bader_charge_e": -0.76, "atoms'_Hirshfeld_moments_muB": [0.0, 0.0], "moment_of_the_cell_muB": 0.0, "work_function_eV": 4.14, "binding_within_the_cluster_lifted_off_and_frozen_eV": 1.28, "binding_of_that_frozen_cluster_to_the_slab_eV": 6.07, "distance_to_its_periodic_image_ang": 9.8, "atoms_from_its_middle_ang": ["Sb 1.46 -0.77 0.13", "Sb -1.46 0.77 -0.13"], "nearest_slab_atoms_ang": ["Si 0.25 0.62 -2.04", "Si -3.10 1.13 -2.09", "Si 0.88 -2.17 -1.99", "Ti 2.77 0.05 -2.12", "Ti -1.93 -1.51 -2.11", "Ti -0.97 3.05 -2.12"]}}, "lone_adatom": {"binding_against_the_free_atom_eV": {"r²SCAN+rVV10": 4.18, "RPBE": 3.41, "PBEsol": 4.36}, "in_r²SCAN+rVV10": {"each_atom's_nearest_in_the_slab_ang": ["Si 2.55, Si 2.55"], "heights_over_the_clean_slab's_highest_atom_but_H_ang": [1.92], "largest_move_of_a_slab_atom_but_H_ang": 0.31, "bader_charge_e": -0.47, "atoms'_Hirshfeld_moments_muB": [0.0], "moment_of_the_cell_muB": 0.0, "work_function_eV": 3.97}}, "free_atom's_unpaired_electrons": {"r²SCAN+rVV10": 3.0, "RPBE": 3.0, "PBEsol": 3.0}, "clean_slab_in_r²SCAN+rVV10": {"work_function_eV": 3.84}, "notes_on_the_results": {"doubts": ["On the learned potentials, bonds of the slab parted under 97% of the clusters of four that were let down on it. Such structures are many, so a lower one may well have been missed, for the lone adatom too."]}, "run_times": ["relaxations with a learned potential, and not DFT, 3 runs (97 to 98 atoms): 11 to 20 s each on one shared H100.", "search for a cluster's structures on the learned potential PET-MAD-S v1.6.0, 2 runs (97 to 98 atoms): 197 to 448 s each on 8 vCPUs (Intel Xeon).", "search for a cluster's structures on the learned potential PET-OMat-S v1.0.0, 2 runs (97 to 98 atoms): 123 to 284 s each on 8 vCPUs (AMD EPYC).", "r²SCAN+rVV10 points of a first look at a cluster, in the DFT code, 7 runs (97 to 98 atoms): 11 to 13 s each on one H100.", "r²SCAN+rVV10 points of a first look at a cluster (first steps chosen on PET-MAD-S v1.6.0, corrected to them), in the DFT code, 3 runs (97 to 98 atoms): 19 to 21 s each on one H100.", "r²SCAN+rVV10 points of a first look at a cluster (first steps chosen on PET-OMat-S v1.0.0, corrected to them), in the DFT code, 5 runs (97 to 98 atoms): 17 to 27 s each on one H100.", "r²SCAN+rVV10 points that relax a cluster (first steps chosen on PET-MAD-S v1.6.0, corrected to them), in the DFT code, 2 runs (97 to 98 atoms): 17 to 19 s each on one H100.", "r²SCAN+rVV10 points that relax a cluster, with the search for lower states (first steps chosen on PET-OMat-S v1.0.0, corrected to them), in the DFT code, 3 runs (97 to 98 atoms): 46 to 58 s each on one H100.", "RPBE points that relax a cluster, with the search for lower states (first steps chosen on PET-OMat-S v1.0.0, corrected to them), in the DFT code, 2 runs (97 to 98 atoms): 30 to 31 s each on one H100.", "PBEsol points that relax a cluster, with the search for lower states (first steps chosen on PET-OMat-S v1.0.0, corrected to them), in the DFT code, 2 runs (97 to 98 atoms): 27 to 29 s each on one H100.", "r²SCAN+rVV10 single points of a cluster lifted off its slab, with the search for lower states, in the DFT code (2 atoms): 10 s on one H100.", "r²SCAN+rVV10 relaxation of a clean slab (96 atoms): 940 s on 16 vCPUs (AMD EPYC).", "test of whether clusters break a slab's bonds, on the learned potential PET-MAD-S v1.6.0 (100 atoms): 101 s on 4 vCPUs (Intel Xeon).", "test of whether clusters break a slab's bonds, on the learned potential PET-OMat-S v1.0.0 (100 atoms): 59 s on 4 vCPUs (Intel Xeon).", "drawing of a cluster's random starts, 5 runs (97 to 99 atoms): 2 to 4 s each on 4 vCPUs (Intel Xeon).", "RPBE relaxation of a clean slab, 2 runs (96 atoms): 62 to 275 s each on 16 vCPUs (AMD EPYC).", "PBEsol relaxation of a clean slab, 2 runs (96 atoms): 104 to 673 s each on 16 vCPUs (Intel Xeon).", "r²SCAN+rVV10 single point of a clean slab, with the search for lower states, in the DFT code (96 atoms): 732 s on 16 vCPUs (AMD EPYC).", "r²SCAN+rVV10 states of a free atom in the DFT code (1 atoms): 40 s on 8 vCPUs (AMD EPYC).", "RPBE single point of a clean slab, with the search for lower states, in the DFT code (96 atoms): 512 s on 16 vCPUs (AMD EPYC).", "RPBE states of a free atom in the DFT code (1 atoms): 14 s on 8 vCPUs (AMD EPYC).", "PBEsol single point of a clean slab, with the search for lower states, in the DFT code (96 atoms): 414 s on 16 vCPUs (Intel Xeon).", "PBEsol states of a free atom in the DFT code (1 atoms): 12 s on 8 vCPUs (AMD EPYC)."]}